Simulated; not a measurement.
{"material": "amorphous Si₉₃Mg₇ oxynitride with 18% N", "family": "silicate, aluminate and oxynitride glasses", "design": {"Al": 0, "Mg": 7, "Sr": 0, "La": 0, "Y": 0, "Sc": 0, "Ta": 0, "Ti": 0, "nitrogen": 18}, "nominal_atomic_percent": {"Si": 33.57, "Mg": 2.53, "O": 52.4, "N": 11.5}, "method": "One small cell of this glass, which a learned potential quenched from the melt. r²SCAN in the DFT code relaxed the atoms without spin, in a cell whose volume the potential had set, and HSE06 was run on the result. A gap lies between a cell's highest filled and lowest empty levels at Γ, so tail and defect states count. The formation energy is from the elements' crystals and O₂ and N₂ molecules, with no correction. The quench is many orders of magnitude faster than any real melt's, and the glass has no hydrogen or pores, so a deposited film may be denser or lighter. This composition may crystallise, unmix or lose nitrogen when it is really melted.", "check_against_measurements": "None of these values has been checked against measurements.", "atoms_in_the_cell": {"Mg": 2, "N": 8, "O": 42, "Si": 26}, "shows_crystalline_order": false, "formation_energy_ev_per_atom": -2.532, "r2scan_gap_ev": 4.068, "hse06_gap_ev": 5.052, "relaxation": {"converged": true, "steps": 6, "energy_change_ev": -0.097, "largest_force_left_ev_per_angstrom": 0.034}, "structure_from_the_learned_potential": {"cubic_cell_side_angstrom": 10.212, "positions_angstrom": {"Mg": [[1.899, 9.64, 1.128], [4.009, 9.372, 4.072]], "N": [[0.093, 1.46, 6.963], [0.538, 0.769, 1.691], [9.862, 10.184, 4.307], [8.214, 2.689, 8.03], [8.222, 10.054, 7.72], [0.435, 6.449, 7.818], [3.362, 9.458, 9.87], [10.166, 8.886, 6.615]], "O": [[9.512, 5.943, 1.468], [2.462, 8.233, 7.478], [6.416, 4.066, 9.609], [2.934, 5.076, 1.82], [5.727, 1.088, 2.928], [2.28, 9.761, 4.849], [4.308, 4.967, 5.198], [9.37, 5.005, 3.796], [1.128, 7.468, 5.132], [8.067, 7.384, 7.611], [10.001, 8.543, 2.14], [7.474, 4.323, 1.892], [3.515, 9.217, 2.204], [3.327, 0.502, 7.472], [2.47, 2.604, 0.92], [6.71, 5.896, 5.055], [4.968, 3.584, 1.322], [6.875, 1.892, 0.783], [7.75, 8.334, 5.243], [9.392, 7.637, 9.846], [1.024, 9.964, 8.813], [5.427, 8.116, 4.128], [0.078, 2.391, 9.844], [8.476, 5.198, 8.753], [0.491, 3.465, 2.211], [5.856, 9.509, 0.964], [6.032, 3.236, 4.595], [1.726, 4.235, 4.608], [2.445, 5.444, 9.497], [0.745, 3.855, 7.965], [9.918, 2.659, 4.556], [6.346, 4.379, 7.028], [7.9, 1.382, 5.634], [4.206, 7.142, 0.669], [7.59, 6.845, 2.963], [5.802, 1.479, 7.323], [4.566, 1.044, 5.103], [2.523, 5.327, 6.881], [8.064, 0.092, 2.231], [3.693, 2.81, 3.314], [3.451, 2.894, 6.459], [1.559, 7.256, 0.916]], "Si": [[1.559, 5.216, 8.154], [9.638, 10.121, 2.572], [5.861, 4.62, 5.485], [2.846, 6.232, 0.67], [7.444, 1.347, 7.221], [6.497, 3.478, 0.881], [5.038, 2.125, 3.942], [0.839, 2.291, 1.104], [10.132, 7.351, 1.061], [2.642, 9.583, 8.425], [2.939, 4.281, 5.714], [9.947, 2.644, 8.249], [0.349, 3.889, 3.778], [9.129, 6.642, 8.566], [8.35, 8.65, 6.682], [4.282, 1.495, 6.669], [1.144, 7.571, 6.788], [4.338, 8.82, 0.851], [3.459, 3.521, 1.839], [10.031, 10.199, 7.739], [8.409, 5.497, 2.569], [6.632, 0.551, 1.681], [9.518, 1.359, 5.341], [7.331, 4.124, 8.298], [6.776, 7.346, 4.312], [0.852, 9.136, 4.943]]}}, "structure_relaxed_by_dft": {"cubic_cell_side_angstrom": 10.212, "positions_angstrom": {"Mg": [[1.941, 9.718, 1.154], [3.996, 9.326, 4.07]], "N": [[0.087, 1.463, 6.951], [0.515, 0.796, 1.704], [9.847, 10.159, 4.315], [8.215, 2.705, 8.017], [8.227, 10.073, 7.682], [0.456, 6.458, 7.859], [3.349, 9.477, 9.874], [10.165, 8.883, 6.626]], "O": [[9.525, 5.929, 1.49], [2.455, 8.265, 7.456], [6.409, 4.054, 9.616], [2.963, 5.054, 1.808], [5.72, 1.114, 2.904], [2.265, 9.743, 4.805], [4.298, 5.017, 5.178], [9.355, 4.985, 3.82], [1.125, 7.459, 5.152], [8.089, 7.375, 7.601], [10.028, 8.546, 2.144], [7.481, 4.32, 1.896], [3.518, 9.237, 2.204], [3.322, 0.513, 7.453], [2.478, 2.567, 0.934], [6.726, 5.882, 5.062], [4.99, 3.531, 1.356], [6.935, 1.881, 0.784], [7.726, 8.342, 5.249], [9.387, 7.614, 9.873], [1.01, 9.985, 8.812], [5.419, 8.073, 4.095], [0.08, 2.419, 9.84], [8.47, 5.198, 8.769], [0.52, 3.504, 2.205], [5.843, 9.52, 0.954], [5.999, 3.241, 4.615], [1.707, 4.243, 4.631], [2.454, 5.415, 9.508], [0.74, 3.865, 7.938], [9.922, 2.618, 4.501], [6.324, 4.388, 7.04], [7.89, 1.421, 5.617], [4.195, 7.153, 0.679], [7.607, 6.844, 2.974], [5.8, 1.5, 7.303], [4.562, 1.01, 5.085], [2.543, 5.331, 6.889], [8.043, 0.056, 2.259], [3.673, 2.806, 3.328], [3.481, 2.911, 6.42], [1.562, 7.228, 0.924]], "Si": [[1.573, 5.211, 8.167], [9.624, 10.116, 2.568], [5.845, 4.632, 5.492], [2.855, 6.225, 0.674], [7.439, 1.366, 7.197], [6.516, 3.455, 0.89], [5.028, 2.116, 3.944], [0.838, 2.308, 1.11], [10.148, 7.336, 1.077], [2.638, 9.598, 8.426], [2.949, 4.302, 5.701], [9.947, 2.653, 8.242], [0.345, 3.884, 3.778], [9.132, 6.646, 8.58], [8.361, 8.652, 6.673], [4.276, 1.493, 6.64], [1.14, 7.574, 6.804], [4.324, 8.835, 0.849], [3.469, 3.499, 1.841], [10.025, 10.204, 7.733], [8.411, 5.489, 2.581], [6.625, 0.543, 1.676], [9.505, 1.35, 5.331], [7.32, 4.131, 8.302], [6.775, 7.337, 4.315], [0.845, 9.125, 4.957]]}}, "run_times": ["a learned potential's quench at 7 K/ps in LAMMPS, 4 melts to a run, 4 runs (399 atoms): 4,934 to 5,841 s each on 4 vCPUs (AMD EPYC).", "a learned potential's quench of 6 small cells in LAMMPS (83 atoms): 356 s on 4 vCPUs (AMD EPYC).", "r²SCAN relaxation, 6 runs (78 to 83 atoms): 16 to 60 s each on 16 vCPUs (AMD EPYC).", "r²SCAN single point, 6 runs (78 to 83 atoms): 7 to 10 s each on 16 vCPUs (AMD EPYC).", "HSE06 single point, 6 runs (78 to 83 atoms): 14 to 23 s each on 16 vCPUs (AMD EPYC)."]}